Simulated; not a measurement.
{"series": "Adsorption of HCl on bare oxides, beyond DFT", "what_changes": "the oxide", "about": "These values are gathered from the members' own records, and the series may have further members that aren't given here. A pair of members is compared in the methods that have both. The methods disagree on it if two put it in opposite orders, each by more than any stated margin, and it's otherwise too close to tell if one is within that margin. Signs are counted likewise. A percentage is null where the mean size is within the margin. Agreement between methods doesn't show that they're right.", "quantities": [{"quantity": "adsorption energy, in eV", "methods_and_checks": ["Plane-wave PAW DFT, with one adsorbate in a periodic slab's cell. A learned potential proposed the poses, r²SCAN+rVV10 relaxed the best, and the other functionals took its lowest structure, which they relaxed again on metals and left as it was elsewhere, so another form may be lower in them. Each value is for the lowest structure found in which the adsorbate stays whole, counted from the clean slab and the free adsorbate, and is negative for binding. A member that reacted in every start, or in effect in its lowest structure, is missing. Reactions weren't searched for and no barrier was calculated, so a member with no remark on a lower product may be only metastable too. Members can also differ in their cell, as each one's coverage shows, and unlike surfaces in their slab's thickness and in how fully they're ended. The methods beyond DFT are single points on r²SCAN+rVV10's structures. The RPA takes the whole slab and PBEsol's orbitals, and rSE adds renormalised single excitations. A CCSD(T)-corrected value is RPA+rSE's on the slab, or failing that r²SCAN+rVV10's, plus CCSD(T)'s difference from it on a capped cluster."], "members": [{"member": "bare α-quartz SiO₂(0001), closed by siloxane bridges", "note": "0.7 per nm²; hydrogen-bonded; in r²SCAN+rVV10 its class is unchecked against measurements; in CCSD(T) its class is unchecked against measurements", "CCSD(T)-corrected": -0.19, "RPA+rSE": -0.19, "RPA": -0.15, "r²SCAN+rVV10": -0.21, "rev-vdW-DF2": -0.19, "RPBE-D3": -0.24, "HSE06-D3": -0.24, "ωB97M-V": -0.21}, {"member": "bare anatase TiO₂(101)", "note": "0.9 per nm²; Cl bonded to the surface's Ti at 2.85 Å, hydrogen-bonded; in r²SCAN+rVV10 its class is unchecked against measurements; in RPA+rSE its class is unchecked against measurements", "RPA+rSE": -0.65, "RPA": -0.4, "r²SCAN+rVV10": -0.59, "rev-vdW-DF2": -0.49, "RPBE-D3": -0.44, "HSE06-D3": -0.57, "ωB97M-V": -0.53}, {"member": "bare β-Ga₂O₃(010)", "note": "0.7 per nm²; Cl partly bonded to the surface's Ga at 2.72 Å; counted from a metastable form of the clean slab; the search also met a lower product of a reaction, at -2.92 eV in r²SCAN+rVV10; in r²SCAN+rVV10 its class is unchecked against measurements; in RPA+rSE its class is unchecked against measurements", "RPA+rSE": -0.34, "RPA": -0.22, "r²SCAN+rVV10": -0.39, "rev-vdW-DF2": -0.29, "RPBE-D3": -0.21, "HSE06-D3": -0.33, "ωB97M-V": -0.35}, {"member": "bare bixbyite Y₂O₃(111)", "note": "0.5 per nm²; Cl bonded to the surface's Y at 3.26 Å; the search also met a lower product of a reaction, at -3.52 eV in r²SCAN+rVV10; in r²SCAN+rVV10 its class is unchecked against measurements; in RPA+rSE its class is unchecked against measurements", "RPA+rSE": -0.44, "RPA": -0.32, "r²SCAN+rVV10": -0.44, "rev-vdW-DF2": -0.37, "RPBE-D3": -0.3, "HSE06-D3": -0.44, "ωB97M-V": -0.44}, {"member": "bare bixbyite In₂O₃(111)", "note": "0.6 per nm²; no bond to the surface; the search also met a lower product of a reaction, at -2.81 eV in r²SCAN+rVV10; in r²SCAN+rVV10 its class is unchecked against measurements; in RPA+rSE its class is unchecked against measurements", "RPA+rSE": -0.36, "RPA": -0.26, "r²SCAN+rVV10": -0.4, "rev-vdW-DF2": -0.31, "RPBE-D3": -0.29, "HSE06-D3": -0.37, "ωB97M-V": -0.4}, {"member": "bare hexagonal La₂O₃(0001)", "note": "0.8 per nm²; Cl bonded to the surface's La at 3.22 Å; the search also met a lower product of a reaction, at -1.96 eV in r²SCAN+rVV10; in r²SCAN+rVV10 its class is unchecked against measurements; in RPA+rSE its class is unchecked against measurements", "RPA+rSE": -0.26, "RPA": -0.2, "r²SCAN+rVV10": -0.27, "rev-vdW-DF2": -0.22, "RPBE-D3": -0.16, "HSE06-D3": -0.31, "ωB97M-V": -0.27}], "agreement": {"margin": 0.05, "all methods": {"on_each_member's_sign": {"agree": 6, "disagree": 0}, "on_each_pair's_order": {"agree": 8, "disagree": 1, "too_close_to_tell": 6}}, "RPA against RPA+rSE": {"on_each_member's_sign": {"agree": 6, "disagree": 0}, "on_each_pair's_order": {"agree": 12, "disagree": 0, "too_close_to_tell": 3}, "mean_difference": 0.115, "mean_absolute_difference_as_percent_of_the_mean_size": 30.8, "mean_absolute_difference_in_changes_between_members_as_percent_of_their_mean_size": 43.7}, "r²SCAN+rVV10 against RPA+rSE": {"on_each_member's_sign": {"agree": 6, "disagree": 0}, "on_each_pair's_order": {"agree": 12, "disagree": 0, "too_close_to_tell": 3}, "mean_difference": -0.01, "mean_absolute_difference_as_percent_of_the_mean_size": 8.0, "mean_absolute_difference_in_changes_between_members_as_percent_of_their_mean_size": 23.8}, "rev-vdW-DF2 against RPA+rSE": {"on_each_member's_sign": {"agree": 6, "disagree": 0}, "on_each_pair's_order": {"agree": 13, "disagree": 0, "too_close_to_tell": 2}, "mean_difference": 0.0617, "mean_absolute_difference_as_percent_of_the_mean_size": 16.5, "mean_absolute_difference_in_changes_between_members_as_percent_of_their_mean_size": 31.1}, "RPBE-D3 against RPA+rSE": {"on_each_member's_sign": {"agree": 6, "disagree": 0}, "on_each_pair's_order": {"agree": 9, "disagree": 1, "too_close_to_tell": 5}, "mean_difference": 0.1, "mean_absolute_difference_as_percent_of_the_mean_size": 31.2, "mean_absolute_difference_in_changes_between_members_as_percent_of_their_mean_size": 53.8}, "HSE06-D3 against RPA+rSE": {"on_each_member's_sign": {"agree": 6, "disagree": 0}, "on_each_pair's_order": {"agree": 13, "disagree": 0, "too_close_to_tell": 2}, "mean_difference": -0.00333, "mean_absolute_difference_as_percent_of_the_mean_size": 8.9, "mean_absolute_difference_in_changes_between_members_as_percent_of_their_mean_size": 29.4}, "ωB97M-V against RPA+rSE": {"on_each_member's_sign": {"agree": 6, "disagree": 0}, "on_each_pair's_order": {"agree": 13, "disagree": 0, "too_close_to_tell": 2}, "mean_difference": 0.00667, "mean_absolute_difference_as_percent_of_the_mean_size": 8.9, "mean_absolute_difference_in_changes_between_members_as_percent_of_their_mean_size": 30.1}}}]}